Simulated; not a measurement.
{"series": "Core-level shifts of Al in hafnon, HfSiO₄", "what_changes": "its site, its partner and the charge", "about": "These values are gathered from the members' own records, and the series may have further members that aren't given here. A pair of members is compared in the methods that have both. The methods disagree on it if two put it in opposite orders, each by more than any stated margin, and it's otherwise too close to tell if one is within that margin. Signs are counted likewise. A percentage is null where the mean size is within the margin. Agreement between methods doesn't show that they're right.", "quantities": [{"quantity": "its Al 2p shift, against the line of Al_Si(-1) in the same crystal, in eV", "methods_and_checks": ["Each is a ΔSCF shift in VASP, with a whole core hole, on r²SCAN's structure in a cell of 180 sites, and is positive for a higher binding energy. A small v is a vacancy. This method missed its lab check: r²SCAN's shifts of hosts' atoms were a mean 56% off those measured for the same bonds at surfaces, at interfaces and in films, mostly too large at charged defects and too small at neutral ones, and its shifts of guests were 89% off. That of Si–H in silicon had the wrong sign, and no metal's line was checked. In our tests on a few gas molecules, the frozen core of this PAW file for Al put two Al 2p shifts a mean 0.15 eV (12%) off all-electron ΔSCF's in PySCF."], "members": [{"member": "Al_Si–Al_Si(0)", "note": "The Al has 4 O at 1.70 to 1.86 Å.", "r²SCAN": 1.04, "HSE06": 1.07, "PBEsol": 0.98}, {"member": "Al_Si–F_O(0)", "note": "The Al has 3 O at 1.70 Å and 1 F at 1.76 Å.", "r²SCAN": 1.2, "HSE06": 1.23, "PBEsol": 1.15}, {"member": "Al_Si–H_i(0)", "note": "The Al has 4 O at 1.70 to 1.80 Å.", "r²SCAN": 0.85, "HSE06": 0.87, "PBEsol": 0.81}, {"member": "Al_Si–P_Si(0)", "note": "The Al has 4 O at 1.72 to 1.73 Å.", "r²SCAN": 0.29, "HSE06": 0.29, "PBEsol": 0.28}, {"member": "Al_Si–Si_Hf(-1)", "note": "The Al has 4 O at 1.74 to 1.78 Å.", "r²SCAN": 0.69, "HSE06": 0.7, "PBEsol": 0.65}, {"member": "Al_Si–Ti_Hf(-1)", "note": "The Al has 4 O at 1.72 to 1.75 Å.", "r²SCAN": 0.18, "HSE06": 0.19, "PBEsol": 0.17}, {"member": "Al_Si–v_O(+1)", "note": "The Al has 4 O at 1.71 to 1.99 Å.", "r²SCAN": 1.46, "HSE06": 1.48, "PBEsol": 1.36}], "agreement": {"margin": 0.1, "all methods": {"on_each_member's_sign": {"agree": 7, "disagree": 0}, "on_each_pair's_order": {"agree": 20, "disagree": 0, "too_close_to_tell": 1}}, "HSE06 against r²SCAN": {"on_each_member's_sign": {"agree": 7, "disagree": 0}, "on_each_pair's_order": {"agree": 20, "disagree": 0, "too_close_to_tell": 1}, "mean_difference": 0.0171, "mean_absolute_difference_as_percent_of_the_mean_size": 2.1, "mean_absolute_difference_in_changes_between_members_as_percent_of_their_mean_size": 2.3}, "PBEsol against r²SCAN": {"on_each_member's_sign": {"agree": 7, "disagree": 0}, "on_each_pair's_order": {"agree": 21, "disagree": 0}, "mean_difference": -0.0443, "mean_absolute_difference_as_percent_of_the_mean_size": 5.4, "mean_absolute_difference_in_changes_between_members_as_percent_of_their_mean_size": 6.3}}}]}